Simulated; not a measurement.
{"formula": "Ti3NbGa2", "space_group": "P-3m1", "property": "Bader charges", "method": {"name": "r²SCAN, with Bader's analysis of the density", "program": "our DFT code", "known_error": "In our tests on over 100 crystals, our DFT code's and VASP's mean charges of an element differed by 0.01 e in the median, and by about 0.3 e at most, in perchlorates, where our DFT code's match a calculation with all the electrons."}, "notes": ["Sites are numbered by element in the order of the structure's list, and are given only where an element's atoms differ by 0.05 e or more.", "A Bader charge is not an oxidation state: in a salt it's usually smaller, and in an alloy it also counts how the atoms share the space.", "Our own script averages the atoms' charges, and gives any maximum of the density on a bond between two like atoms of a non-metal or metalloid to those atoms.", "Electrons between the atoms, as in an electride, count as an atom's unless the density has a maximum there."], "caution": "The crystal's structure or ground state is in some doubt; see the notes after the results.", "values": {"mean_charges_e": {"Ti": 1.04, "Nb": -0.2, "Ga": -1.45}, "charges_of_unlike_sites_e": {"Ti1": 0.97, "Ti2": 1.07}, "mean_basin_volumes_Å3": {"Ti": 11.8, "Nb": 19.4, "Ga": 21.0}}, "structure": {"cell": {"a": 4.538, "c": 5.419}, "sites": [["Ti", "1a", 0, 0, 0], ["Ti", "2d", "1/3", "2/3", 0.2708], ["Nb", "1b", 0, 0, 0.5], ["Ga", "2d", "1/3", "2/3", 0.7639]], "relaxed_in": "r²SCAN", "starting_structure": "a guess, made by putting other elements into another crystal's structure, and relaxing or resizing it with learned potentials"}, "ground_state": {"method": "r²SCAN", "program": "our DFT code", "energy_above_hull_meV_per_atom": 0, "magnetic_order": "antiferromagnetic"}, "notes_on_the_results": {"notes": ["The remaining notes are on the crystal's structure and ground state.", "DFT often gives a metal weak moments that the real one lacks, so this one's may not be real."]}, "run_times": {"this_property": ["Our DFT code, r²SCAN single point with Bader charges (12 atoms, 486 k-points, spin-polarised): 53 s on 16 vCPUs (AMD EPYC)."]}}